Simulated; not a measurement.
{"series": "Thermal ALD on Ru(10-15) from RuO4", "what_changes": "the co-reactant", "about": "These values are gathered from the members' own records, and the series may have further members that aren't given here. A pair of members is compared in the methods that have both. The methods disagree on it if two put it in opposite orders, each by more than any stated margin, and it's otherwise too close to tell if one is within that margin. Signs are counted likewise. A percentage is null where the mean size is within the margin. Agreement between methods doesn't show that they're right.", "quantities": [{"quantity": "the lowest temperature at which the film grows, limited or not, in K", "methods_and_checks": ["Our own mean-field simulations of thermal ALD on one face of the film, every 25 °C from 50 to 650 °C, with rate constants from plane-wave DFT: rev-vdW-DF2's structures and vibrations, and each functional's single points. Doses are 10 Pa of the precursor for 2 s and 100 Pa of each co-reactant for 10 s. optB88-vdW is close kin to rev-vdW-DF2, and RPBE has no dispersion, which can give a molecule a false barrier to landing. The model has only the film's own surface and buries free carbon only where a quantity says so, so it can miss the decomposition that ends a real window. It assumes that by-products never return, so that an uphill cycle can run, that a dose of Si or B limits itself, and that just one layer of a compound film can react in a cycle, and mixes freely. It also assumes that H and a co-reactant's own species don't crowd the precursor's, though in DFT's layers they do. Many windows rest on that, so a note gives rev-vdW-DF2's value with shared crowding where it differs. Each cycle has its own list of steps, whose choice can change a carbon-bearing precursor's growth hundreds of times, and decide whether there is any. A full layer can jam, since a step's products need their whole size in it, which can give a false lack of growth. Growth can be very sensitive to those sizes: making one residue 7% smaller cut one cycle's a hundredfold, and giving fragments that differ only in H their own sizes, in place of one, moved some onsets by over 200 K, in several functionals alike. Growth counts as the film's where it's near its composition, the precursor doesn't go on depositing with its residues, and no one foreign solid stays favoured, with over one atom a nm² of its foreign elements on the face, through all the doses (in unlimited growth, the precursor's) of the last cycle, or of most of the last ones where they swing. One usually is after some dose, so a real film may be impure. Growth doesn't count as self-limited where a longer dose of the precursor, or of a co-reactant with Al or Zn, was found to raise the deposit steeply, to several layers. All four functionals put every checked deposition from a halide, a carbonyl or RuO4 too far uphill, by about half of its enthalpy's mean size, so a lack of growth, or etching, may be false even where they agree. This model missed our pass mark against published processes (70% of each outcome right, and temperatures within 50 K, better than guessing their median and 75% in order). So did an earlier version, whose cases guided its changes. It ran at its own doses, on flat faces, and is fitted to no case, but wasn't built blind to any. Growth counted, self-limited or not, at any temperature that the paper tried, unless one foreign solid stayed favoured. The figures are rev-vdW-DF2's. Its new cases are too few for a pass. Of 6 processes that grew the metal, it grew it in 3, but all of those are just old cases with one more dose. In 6 that grew an oxide or a nitride, it grew no metal, but nothing else either. For 7 precursors, its temperatures of decomposition were a mean 219 K from the published ones (42% of the absolute temperature; +162 K with its sign), or 120 K (23%; +40 K) if their carbon can become graphite, against 85 K for guessing their median. Many of the published ones are only upper bounds, and one is disputed. On the old cases, which are no test of the changes, it grew the metal in 19 of the 24 that did (RPBE in 4, and rev-vdW-DF2 in 2 if every adsorbate crowds every other), and wrongly in 3 of the 11 that didn't. It was off by 78 K (16%; +58 K) in 18 lowest reported temperatures of growth, against 47 K for guessing, and by 267 K (50%; +255 K) in 8 of decomposition, or 126 K (24%; +37 K) with graphite, against 86 K. Temperatures outside 50 to 650 °C count as those ends, and without graphite 9 of the 15 precursors didn't decompose below 650 °C. Most of the processes that grew the metal burn the ligands of Ru, Rh or Ir, and none confirms the model's growth from a chloride, or of a silicide or an aluminide. The model also missed our pass mark on published processes for Co, Cu, Ni, Pt, W and four nitrides, with no silicide or aluminide among them. They were listed beforehand, but the model was then changed after runs on closely related cycles, and a few weren't calculated. In rev-vdW-DF2 it grew the metal in 13 of 15 that did (7 if every adsorbate crowds every other, and 4 in RPBE), though two of those were only a Cu precursor's own decomposition. The count stayed at 13 until more of nitrogen's steps were added, which made it 14, but that came after these results had been seen, so the gain is no test. It grew the metal in just 2 of 12 more that had been set aside as poorer tests. It grew a conducting nitride in 2 of 10 that did, and only from 450 °C. Of 28 that gave an oxide, another nitride or nothing, it wrongly grew the conductor in 11 (4 with that crowding), and nothing in 14. With O₂ or O₃ as the only co-reactant, all 12 processes of Co, Cu, Ni and W really gave oxides, but it gave the metal in 7. It was off by a mean 122 K (23% of the absolute temperature; +89 K with its sign) in 11 lowest reported temperatures of growth, most of all on the nitrides, against 79 K for guessing their median. In 11 temperatures of decomposition, many only bounds and none on Cu or Ni, it was off by 264 K (51%; +264 K), or 135 K (26%; +84 K) with graphite, against 66 K. Those figures count as 650 °C the 2 that didn't grow below that, and the 7 that didn't decompose (1 with graphite)."], "members": [{"member": "CH3OH", "note": "None up to 923 K in rev-vdW-DF2, r²SCAN+rVV10, optB88-vdW and RPBE. In the model all sites are alike, and each fragment and top has the best place that was found, so on this face every site can act as the step's edge, and the terraces have no paths of their own. RuO3 leaves as fast as its vapour pressure in the model allows at 425 to 650 °C in rev-vdW-DF2; 625 to 650 °C in r²SCAN+rVV10; 450 to 650 °C in optB88-vdW. That rate is an upper bound, and the pressure can be several powers of ten off, so any etching, onset or end of growth there is unsure. In rev-vdW-DF2 at 50 to 625 °C the cycles leave over 1.5 units of adsorbed oxide on each nm². It's crowded by its footprint, a rough rule on which the growth can depend strongly."}, {"member": "H2", "note": "Perhaps lower in rev-vdW-DF2 and optB88-vdW. With shared crowding, 523 K. At 275 °C rev-vdW-DF2 favours solid RuO2 after RuO4, by 0.39 eV an atom. The model keeps such atoms on top, for another dose to remove, so a real film may be less pure, or that solid. In the model all sites are alike, and each fragment and top has the best place that was found, so on this face every site can act as the step's edge, and the terraces have no paths of their own. RuO3 leaves as fast as its vapour pressure in the model allows at 425 to 650 °C in rev-vdW-DF2; 625 to 650 °C in r²SCAN+rVV10; 450 to 650 °C in optB88-vdW. That rate is an upper bound, and the pressure can be several powers of ten off, so any etching, onset or end of growth there is unsure. In rev-vdW-DF2 at 125 to 175 °C the cycles leave over 1.5 units of adsorbed oxide on each nm². It's crowded by its footprint, a rough rule on which the growth can depend strongly.", "rev-vdW-DF2": 323.0, "r²SCAN+rVV10": 523.0, "optB88-vdW": 323.0, "RPBE": 423.0}, {"member": "HCOOH", "note": "None up to 923 K in rev-vdW-DF2, r²SCAN+rVV10, optB88-vdW and RPBE. In the model all sites are alike, and each fragment and top has the best place that was found, so on this face every site can act as the step's edge, and the terraces have no paths of their own. RuO3 leaves as fast as its vapour pressure in the model allows at 425 to 650 °C in rev-vdW-DF2; 625 to 650 °C in r²SCAN+rVV10; 450 to 650 °C in optB88-vdW. That rate is an upper bound, and the pressure can be several powers of ten off, so any etching, onset or end of growth there is unsure. In rev-vdW-DF2 at 50 to 650 °C the cycles leave over 1.5 units of adsorbed oxide on each nm². It's crowded by its footprint, a rough rule on which the growth can depend strongly."}, {"member": "N2H4", "note": "With shared crowding, 698 K. The cycles already deposit from 498 K in r²SCAN+rVV10 (solid RuO2), and only the favouring of that solid keeps this from counting. How much of it would form wasn't calculated. The model keeps such atoms on top, for another dose to remove, so a real film may be less pure, or that solid. In the model all sites are alike, and each fragment and top has the best place that was found, so on this face every site can act as the step's edge, and the terraces have no paths of their own. RuO3 leaves as fast as its vapour pressure in the model allows at 425 to 650 °C in rev-vdW-DF2; 625 to 650 °C in r²SCAN+rVV10; 450 to 650 °C in optB88-vdW. That rate is an upper bound, and the pressure can be several powers of ten off, so any etching, onset or end of growth there is unsure. In rev-vdW-DF2 at 50 to 175 °C the cycles leave over 1.5 units of adsorbed oxide on each nm². It's crowded by its footprint, a rough rule on which the growth can depend strongly.", "r²SCAN+rVV10": 523.0, "RPBE": 398.0}, {"member": "NH3", "note": "None up to 923 K in RPBE. With shared crowding, none. The cycles already deposit from 498 K in r²SCAN+rVV10 (solid RuO2), and only the favouring of that solid keeps this from counting. How much of it would form wasn't calculated. The model keeps such atoms on top, for another dose to remove, so a real film may be less pure, or that solid. In the model all sites are alike, and each fragment and top has the best place that was found, so on this face every site can act as the step's edge, and the terraces have no paths of their own. RuO3 leaves as fast as its vapour pressure in the model allows at 425 to 650 °C in rev-vdW-DF2; 625 to 650 °C in r²SCAN+rVV10; 450 to 650 °C in optB88-vdW. That rate is an upper bound, and the pressure can be several powers of ten off, so any etching, onset or end of growth there is unsure. In rev-vdW-DF2 at 50 to 175 °C the cycles leave over 1.5 units of adsorbed oxide on each nm². It's crowded by its footprint, a rough rule on which the growth can depend strongly.", "r²SCAN+rVV10": 523.0, "optB88-vdW": 498.0}, {"member": "Si2H6", "note": "None up to 923 K in rev-vdW-DF2, r²SCAN+rVV10, optB88-vdW and RPBE. In the model all sites are alike, and each fragment and top has the best place that was found, so on this face every site can act as the step's edge, and the terraces have no paths of their own. RuO3 or SiO leaves as fast as its vapour pressure in the model allows at 425 to 650 °C in rev-vdW-DF2; 625 to 650 °C in r²SCAN+rVV10; 450 to 650 °C in optB88-vdW; 425 to 550 °C in RPBE. That rate is an upper bound, and the pressure can be several powers of ten off, so any etching, onset or end of growth there is unsure. In rev-vdW-DF2 at 50 to 625 °C the cycles leave over 1.5 units of adsorbed oxide on each nm². It's crowded by its footprint, a rough rule on which the growth can depend strongly. Near or below the simulated amounts of Si*, DFT's layers rebuild the face or react, so their saturation is unsure, and a real face may go on reacting."}, {"member": "SiH4", "note": "None up to 923 K in rev-vdW-DF2, r²SCAN+rVV10, optB88-vdW and RPBE. In the model all sites are alike, and each fragment and top has the best place that was found, so on this face every site can act as the step's edge, and the terraces have no paths of their own. RuO3 or SiO leaves as fast as its vapour pressure in the model allows at 425 to 650 °C in rev-vdW-DF2; 625 to 650 °C in r²SCAN+rVV10; 450 to 650 °C in optB88-vdW; 425 to 550 °C in RPBE. That rate is an upper bound, and the pressure can be several powers of ten off, so any etching, onset or end of growth there is unsure. In rev-vdW-DF2 at 50 to 625 °C the cycles leave over 1.5 units of adsorbed oxide on each nm². It's crowded by its footprint, a rough rule on which the growth can depend strongly. Near or below the simulated amounts of Si*, DFT's layers rebuild the face or react, so their saturation is unsure, and a real face may go on reacting."}]}, {"quantity": "the width of the film's window of self-limited growth up to 400 °C, in K (25 for each temperature in it)", "methods_and_checks": ["Our own mean-field simulations of thermal ALD on one face of the film, every 25 °C from 50 to 650 °C, with rate constants from plane-wave DFT: rev-vdW-DF2's structures and vibrations, and each functional's single points. Doses are 10 Pa of the precursor for 2 s and 100 Pa of each co-reactant for 10 s. optB88-vdW is close kin to rev-vdW-DF2, and RPBE has no dispersion, which can give a molecule a false barrier to landing. The model has only the film's own surface and buries free carbon only where a quantity says so, so it can miss the decomposition that ends a real window. It assumes that by-products never return, so that an uphill cycle can run, that a dose of Si or B limits itself, and that just one layer of a compound film can react in a cycle, and mixes freely. It also assumes that H and a co-reactant's own species don't crowd the precursor's, though in DFT's layers they do. Many windows rest on that, so a note gives rev-vdW-DF2's value with shared crowding where it differs. Each cycle has its own list of steps, whose choice can change a carbon-bearing precursor's growth hundreds of times, and decide whether there is any. A full layer can jam, since a step's products need their whole size in it, which can give a false lack of growth. Growth can be very sensitive to those sizes: making one residue 7% smaller cut one cycle's a hundredfold, and giving fragments that differ only in H their own sizes, in place of one, moved some onsets by over 200 K, in several functionals alike. Growth counts as the film's where it's near its composition, the precursor doesn't go on depositing with its residues, and no one foreign solid stays favoured, with over one atom a nm² of its foreign elements on the face, through all the doses (in unlimited growth, the precursor's) of the last cycle, or of most of the last ones where they swing. One usually is after some dose, so a real film may be impure. Growth doesn't count as self-limited where a longer dose of the precursor, or of a co-reactant with Al or Zn, was found to raise the deposit steeply, to several layers. All four functionals put every checked deposition from a halide, a carbonyl or RuO4 too far uphill, by about half of its enthalpy's mean size, so a lack of growth, or etching, may be false even where they agree. This model missed our pass mark against published processes (70% of each outcome right, and temperatures within 50 K, better than guessing their median and 75% in order). So did an earlier version, whose cases guided its changes. It ran at its own doses, on flat faces, and is fitted to no case, but wasn't built blind to any. Growth counted, self-limited or not, at any temperature that the paper tried, unless one foreign solid stayed favoured. The figures are rev-vdW-DF2's. Its new cases are too few for a pass. Of 6 processes that grew the metal, it grew it in 3, but all of those are just old cases with one more dose. In 6 that grew an oxide or a nitride, it grew no metal, but nothing else either. For 7 precursors, its temperatures of decomposition were a mean 219 K from the published ones (42% of the absolute temperature; +162 K with its sign), or 120 K (23%; +40 K) if their carbon can become graphite, against 85 K for guessing their median. Many of the published ones are only upper bounds, and one is disputed. On the old cases, which are no test of the changes, it grew the metal in 19 of the 24 that did (RPBE in 4, and rev-vdW-DF2 in 2 if every adsorbate crowds every other), and wrongly in 3 of the 11 that didn't. It was off by 78 K (16%; +58 K) in 18 lowest reported temperatures of growth, against 47 K for guessing, and by 267 K (50%; +255 K) in 8 of decomposition, or 126 K (24%; +37 K) with graphite, against 86 K. Temperatures outside 50 to 650 °C count as those ends, and without graphite 9 of the 15 precursors didn't decompose below 650 °C. Most of the processes that grew the metal burn the ligands of Ru, Rh or Ir, and none confirms the model's growth from a chloride, or of a silicide or an aluminide. The model also missed our pass mark on published processes for Co, Cu, Ni, Pt, W and four nitrides, with no silicide or aluminide among them. They were listed beforehand, but the model was then changed after runs on closely related cycles, and a few weren't calculated. In rev-vdW-DF2 it grew the metal in 13 of 15 that did (7 if every adsorbate crowds every other, and 4 in RPBE), though two of those were only a Cu precursor's own decomposition. The count stayed at 13 until more of nitrogen's steps were added, which made it 14, but that came after these results had been seen, so the gain is no test. It grew the metal in just 2 of 12 more that had been set aside as poorer tests. It grew a conducting nitride in 2 of 10 that did, and only from 450 °C. Of 28 that gave an oxide, another nitride or nothing, it wrongly grew the conductor in 11 (4 with that crowding), and nothing in 14. With O₂ or O₃ as the only co-reactant, all 12 processes of Co, Cu, Ni and W really gave oxides, but it gave the metal in 7. It was off by a mean 122 K (23% of the absolute temperature; +89 K with its sign) in 11 lowest reported temperatures of growth, most of all on the nitrides, against 79 K for guessing their median. In 11 temperatures of decomposition, many only bounds and none on Cu or Ni, it was off by 264 K (51%; +264 K), or 135 K (26%; +84 K) with graphite, against 66 K. Those figures count as 650 °C the 2 that didn't grow below that, and the 7 that didn't decompose (1 with graphite)."], "members": [{"member": "CH3OH", "note": "In the model all sites are alike, and each fragment and top has the best place that was found, so on this face every site can act as the step's edge, and the terraces have no paths of their own. RuO3 leaves as fast as its vapour pressure in the model allows at 425 to 650 °C in rev-vdW-DF2; 625 to 650 °C in r²SCAN+rVV10; 450 to 650 °C in optB88-vdW. That rate is an upper bound, and the pressure can be several powers of ten off, so any etching, onset or end of growth there is unsure. In rev-vdW-DF2 at 50 to 625 °C the cycles leave over 1.5 units of adsorbed oxide on each nm². It's crowded by its footprint, a rough rule on which the growth can depend strongly.", "rev-vdW-DF2": 0.0, "r²SCAN+rVV10": 0.0, "optB88-vdW": 0.0, "RPBE": 0.0}, {"member": "H2", "note": "With shared crowding, 175 K. At 275 °C rev-vdW-DF2 favours solid RuO2 after RuO4, by 0.39 eV an atom. The model keeps such atoms on top, for another dose to remove, so a real film may be less pure, or that solid. In the model all sites are alike, and each fragment and top has the best place that was found, so on this face every site can act as the step's edge, and the terraces have no paths of their own. RuO3 leaves as fast as its vapour pressure in the model allows at 425 to 650 °C in rev-vdW-DF2; 625 to 650 °C in r²SCAN+rVV10; 450 to 650 °C in optB88-vdW. That rate is an upper bound, and the pressure can be several powers of ten off, so any etching, onset or end of growth there is unsure. In rev-vdW-DF2 at 125 to 175 °C the cycles leave over 1.5 units of adsorbed oxide on each nm². It's crowded by its footprint, a rough rule on which the growth can depend strongly.", "r²SCAN+rVV10": 175.0, "RPBE": 150.0}, {"member": "HCOOH", "note": "In the model all sites are alike, and each fragment and top has the best place that was found, so on this face every site can act as the step's edge, and the terraces have no paths of their own. RuO3 leaves as fast as its vapour pressure in the model allows at 425 to 650 °C in rev-vdW-DF2; 625 to 650 °C in r²SCAN+rVV10; 450 to 650 °C in optB88-vdW. That rate is an upper bound, and the pressure can be several powers of ten off, so any etching, onset or end of growth there is unsure. In rev-vdW-DF2 at 50 to 650 °C the cycles leave over 1.5 units of adsorbed oxide on each nm². It's crowded by its footprint, a rough rule on which the growth can depend strongly.", "rev-vdW-DF2": 0.0, "r²SCAN+rVV10": 0.0, "optB88-vdW": 0.0, "RPBE": 0.0}, {"member": "N2H4", "note": "With shared crowding, 0 K. The model keeps such atoms on top, for another dose to remove, so a real film may be less pure, or that solid. In the model all sites are alike, and each fragment and top has the best place that was found, so on this face every site can act as the step's edge, and the terraces have no paths of their own. RuO3 leaves as fast as its vapour pressure in the model allows at 425 to 650 °C in rev-vdW-DF2; 625 to 650 °C in r²SCAN+rVV10; 450 to 650 °C in optB88-vdW. That rate is an upper bound, and the pressure can be several powers of ten off, so any etching, onset or end of growth there is unsure. In rev-vdW-DF2 at 50 to 175 °C the cycles leave over 1.5 units of adsorbed oxide on each nm². It's crowded by its footprint, a rough rule on which the growth can depend strongly.", "r²SCAN+rVV10": 175.0, "optB88-vdW": 200.0, "RPBE": 175.0}, {"member": "NH3", "note": "With shared crowding, 0 K. The model keeps such atoms on top, for another dose to remove, so a real film may be less pure, or that solid. In the model all sites are alike, and each fragment and top has the best place that was found, so on this face every site can act as the step's edge, and the terraces have no paths of their own. RuO3 leaves as fast as its vapour pressure in the model allows at 425 to 650 °C in rev-vdW-DF2; 625 to 650 °C in r²SCAN+rVV10; 450 to 650 °C in optB88-vdW. That rate is an upper bound, and the pressure can be several powers of ten off, so any etching, onset or end of growth there is unsure. In rev-vdW-DF2 at 50 to 175 °C the cycles leave over 1.5 units of adsorbed oxide on each nm². It's crowded by its footprint, a rough rule on which the growth can depend strongly.", "r²SCAN+rVV10": 175.0, "optB88-vdW": 175.0, "RPBE": 0.0}, {"member": "Si2H6", "note": "In the model all sites are alike, and each fragment and top has the best place that was found, so on this face every site can act as the step's edge, and the terraces have no paths of their own. RuO3 or SiO leaves as fast as its vapour pressure in the model allows at 425 to 650 °C in rev-vdW-DF2; 625 to 650 °C in r²SCAN+rVV10; 450 to 650 °C in optB88-vdW; 425 to 550 °C in RPBE. That rate is an upper bound, and the pressure can be several powers of ten off, so any etching, onset or end of growth there is unsure. In rev-vdW-DF2 at 50 to 625 °C the cycles leave over 1.5 units of adsorbed oxide on each nm². It's crowded by its footprint, a rough rule on which the growth can depend strongly. Near or below the simulated amounts of Si*, DFT's layers rebuild the face or react, so their saturation is unsure, and a real face may go on reacting.", "rev-vdW-DF2": 0.0, "r²SCAN+rVV10": 0.0, "optB88-vdW": 0.0, "RPBE": 0.0}, {"member": "SiH4", "note": "In the model all sites are alike, and each fragment and top has the best place that was found, so on this face every site can act as the step's edge, and the terraces have no paths of their own. RuO3 or SiO leaves as fast as its vapour pressure in the model allows at 425 to 650 °C in rev-vdW-DF2; 625 to 650 °C in r²SCAN+rVV10; 450 to 650 °C in optB88-vdW; 425 to 550 °C in RPBE. That rate is an upper bound, and the pressure can be several powers of ten off, so any etching, onset or end of growth there is unsure. In rev-vdW-DF2 at 50 to 625 °C the cycles leave over 1.5 units of adsorbed oxide on each nm². It's crowded by its footprint, a rough rule on which the growth can depend strongly. Near or below the simulated amounts of Si*, DFT's layers rebuild the face or react, so their saturation is unsure, and a real face may go on reacting.", "rev-vdW-DF2": 0.0, "r²SCAN+rVV10": 0.0, "optB88-vdW": 0.0, "RPBE": 0.0}]}]}